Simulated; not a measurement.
{"formula": "Ca2Ta2O7", "space_group": "P2_1", "property": "band gap", "method": {"name": "HSE06, without phonons or spin–orbit coupling, but for the values that name the coupling", "program": "dft"}, "notes": ["The change that spin–orbit coupling makes to the gap is from HSE06 made self-consistent with it.", "Coordinates of k are in the reciprocal axes of the conventional cell."], "values": {"band_gap_eV": 4.92, "gap_type": "indirect, but nearly direct", "valence_top_at": "zone-boundary point k = (0, 0, 0.5)", "conduction_bottom_at": "Γ", "least_direct_gap_eV": 4.95, "least_direct_gap_at": "Γ", "band_gap_with_spin_orbit_eV": 4.88, "least_direct_gap_with_spin_orbit_eV": 4.9}, "structure": {"cell": {"a": 7.678, "b": 5.482, "c": 13.49, "beta": 98.25}, "sites": [["Ca", "2a", 0.1392, 0, 0.065], ["Ca", "2a", 0.2278, 0.4384, 0.4096], ["Ca", "2a", 0.2825, 0.9236, 0.6229], ["Ca", "2a", 0.3601, 0.4316, 0.9071], ["Ta", "2a", 0.0302, 0.4347, 0.6124], ["Ta", "2a", 0.079, 0.9432, 0.8214], ["Ta", "2a", 0.414, 0.4481, 0.1771], ["Ta", "2a", 0.4739, 0.9346, 0.3864], ["O", "2a", 0.0172, 0.1272, 0.6824], ["O", "2a", 0.0486, 0.7142, 0.5171], ["O", "2a", 0.0752, 0.211, 0.9056], ["O", "2a", 0.1107, 0.6423, 0.7187], ["O", "2a", 0.1337, 0.7209, 0.9249], ["O", "2a", 0.1737, 0.351, 0.1982], ["O", "2a", 0.2234, 0.0062, 0.3932], ["O", "2a", 0.2712, 0.342, 0.5854], ["O", "2a", 0.3264, 0.017, 0.801], ["O", "2a", 0.3686, 0.7379, 0.1128], ["O", "2a", 0.4128, 0.2416, 0.0653], ["O", "2a", 0.428, 0.6215, 0.3205], ["O", "2a", 0.4608, 0.7135, 0.5185], ["O", "2a", 0.5, 0.1372, 0.2783]], "relaxed_in": "r²SCAN", "starting_structure": "a guess, made by putting other elements into another crystal's structure, and relaxing or resizing it with learned potentials"}, "ground_state": {"method": "r²SCAN", "program": "dft", "energy_above_hull_meV_per_atom": 0, "band_gap_eV": 3.93, "band_gap_with_spin_orbit_eV": 3.88, "magnetic_order": "none"}, "notes_on_the_results": {"notes": ["At their nearest, the two edges' k-points lie 0.24 Å⁻¹ apart."], "on_the_method": {"known_error": "In our tests on 35 oxides of early transition metals to which it gave over 4 eV, HSE06's gap was always wider than the measured one, mostly an edge of absorption, by 1.0 eV on average."}}, "run_times": {"this_property": ["HSE06 single point with band energies, 2 runs (44 atoms): 55 s (9 k-points, bands at 1 k-point) and 2.0 min (12 k-points, bands at 6 k-points) on 16 vCPUs (AMD EPYC).", "HSE06+SOC single point with band energies (44 atoms, 9 k-points, bands at 1 k-point): 13 min on 8 vCPUs (AMD EPYC).", "Together these used 2.5 vCPU-hours."]}}